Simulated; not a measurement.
{"formula": "CsAcO2", "space_group": "P6_3/mmc", "property": "orbital make-up of the electronic states", "method": {"name": "r²SCAN, with Löwdin's projections of the states", "program": "our DFT code", "known_error": "In our tests on 61 crystals, our DFT code and VASP agreed within 0.05 eV on a centre and 1 point on a share nine times in ten, but another choice of orbitals often changes a share by 10 to 60% of itself, and typically moves a centre by 0.1 eV, or by 0.3 for an early metal's d and 0.7 for a metal's p."}, "notes": ["Our DFT code projects the states on free atoms' orbitals, made orthogonal by Löwdin's method, and our own script averages over energy, so counts and shares are approximate.", "A shell's centre is the mean energy of the middle 80% of its filled states, over all its element's atoms, and its marks are the means around their 10% and 90% points. Its count includes its share of the bonds, so a formally empty shell has one too.", "What a shell has below the lowest energy that is counted, as in the 2s bands of N, O and F, is left out, so its count can be short.", "Energies are from the valence-band top, and states are counted down to −12 eV, or −17 for Cs 5p. A shell may have gaps between its marks, so its centre is a mean and needn't be a level. Weight in a distant band can pull a mark far out, and the centre too.", "The shares of the highest filled and the lowest empty state are means over any states that are degenerate with them. Those within 0.3 eV can differ, since a flatter band nearby can outweigh that state.", "The empty d shell of Cs isn't projected on, so the other atoms' shares take in part of that weight.", "The d shell of Ac is wide enough to take in part of the neighbours' states, so its weight in the filled states can be too high.", "The f shell of Ac is empty in the free atom, so its count is mixed in from other states, and its weight in the filled states depends much on the projection.", "These states are calculated without spin–orbit coupling, which would split Cs 5p.", "The remaining notes are on the crystal's structure and ground state.", "The gap in r²SCAN is typically 20 to 30% too narrow, by our tests.", "With spin–orbit coupling a gap in r²SCAN is usually too narrow, so it needn't be nearer the real one than the gap without."], "caution": "Some of these results are doubtful; see the notes after them.", "structure": {"cell": {"a": 3.9, "c": 13.864}, "sites": [["Cs", "2c", "1/3", "2/3", 0.25], ["Ac", "2a", 0, 0, 0], ["O", "4f", "1/3", "2/3", 0.5878]], "relaxed_in": "r²SCAN", "starting_structure": "a guess, made by putting other elements into another crystal's structure, and relaxing or resizing it with learned potentials"}, "values": {"filled_shells": {"Cs 5p": {"electrons_per_atom": 5.9, "centre_eV": -8.05, "lower_mark_eV": -8.8, "upper_mark_eV": -7.6}, "Ac 6d": {"electrons_per_atom": 1.2, "centre_eV": -1.36, "lower_mark_eV": -4.5, "upper_mark_eV": -0.5}, "Ac 5f": {"electrons_per_atom": 0.5, "centre_eV": -1.07, "lower_mark_eV": -6.7, "upper_mark_eV": -0.2}, "O 2p": {"electrons_per_atom": 4.9, "centre_eV": -0.91, "lower_mark_eV": -1.7, "upper_mark_eV": -0.2}}, "shares_within_0.3_eV_of_the_valence_band_top_percent": {"O 2p": 85, "Ac 5f": 3, "Ac 6d": 3, "the rest": 9}, "shares_within_0.3_eV_of_the_conduction_band_bottom_percent": {"Ac 6d": 39, "O 2p": 2, "Ac 5f": 1, "the rest": 59}, "shares_of_the_highest_filled_state_percent": {"O 2p": 86, "Ac 5f": 2, "the rest": 12}, "shares_of_the_lowest_empty_state_percent": {"Ac 6d": 40, "O 2p": 1, "the rest": 59}}, "ground_state": {"method": "r²SCAN", "program": "our DFT code", "energy_above_hull_meV_per_atom": 0, "magnetic_order": "none"}, "notes_on_the_results": {"notes": ["The highest energy at which Cs 5p holds most of the states is −7.33 eV, and the next band begins 5.15 eV above that.", "The rest of the states lies in shells that aren't named, such as most elements' outer s, or in no orbital, as between the atoms. At the conduction-band bottom it is so large that the named shells are a poor description. Most metals' empty p shells aren't projected on, so their neighbours' counts and shares take in part of that weight."]}, "run_times": {"this_property": ["Our DFT code, r²SCAN single point with density of states (8 atoms, 192 k-points, 1,024-point k-mesh for the density of states): 19 s on 16 vCPUs (Intel Xeon)."]}}